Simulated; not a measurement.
{"material": "amorphous Si₅₇La₂₃Ta₂₀ oxide", "family": "silicate, aluminate and oxynitride glasses", "design": {"Al": 0, "Mg": 0, "Sr": 0, "La": 23, "Y": 0, "Sc": 0, "Ta": 20, "Ti": 0, "nitrogen": 0}, "nominal_atomic_percent": {"Si": 19.09, "La": 7.71, "Ta": 6.7, "O": 66.5}, "method": "One small cell of this glass, which a learned potential quenched from the melt. r²SCAN in the DFT code relaxed the atoms without spin, in a cell whose volume the potential had set, and HSE06 was run on the result. A gap lies between a cell's highest filled and lowest empty levels at Γ, so tail and defect states count. The formation energy is from the elements' crystals and O₂ and N₂ molecules, with no correction. The quench is many orders of magnitude faster than any real melt's, and the glass has no hydrogen or pores, so a deposited film may be denser or lighter. This composition may crystallise or unmix when it is really melted.", "check_against_measurements": "None of these values has been checked against measurements.", "atoms_in_the_cell": {"La": 6, "O": 54, "Si": 15, "Ta": 6}, "shows_crystalline_order": false, "formation_energy_ev_per_atom": -3.101, "r2scan_gap_ev": 4.098, "hse06_gap_ev": 5.229, "relaxation": {"converged": true, "steps": 9, "energy_change_ev": -0.178, "largest_force_left_ev_per_angstrom": 0.036}, "structure_from_the_learned_potential": {"cubic_cell_side_angstrom": 10.684, "positions_angstrom": {"La": [[0.815, 3.72, 8.297], [4.747, 4.207, 8.899], [5.453, 0.64, 7.99], [6.625, 7.626, 7.974], [7.347, 3.688, 6.236], [3.256, 2.454, 5.553]], "O": [[2.531, 4.859, 9.674], [7.773, 6.643, 5.999], [0.932, 9.851, 7.605], [6.659, 5.168, 3.934], [6.895, 7.765, 10.159], [9.197, 3.863, 7.895], [1.9, 6.041, 4.06], [3.013, 7.49, 9.804], [8.798, 7.502, 3.995], [6.831, 7.28, 2.088], [9.684, 2.479, 5.064], [2.391, 0.328, 2.474], [3.411, 1.842, 0.675], [10.234, 7.882, 6.409], [9.132, 7.277, 0.831], [9.5, 0.478, 8.715], [6.473, 3.599, 1.591], [1.775, 4.331, 6.038], [7.533, 1.584, 7.188], [10.58, 8.46, 9.6], [7.864, 9.527, 1.263], [5.111, 0.643, 5.577], [9.549, 0.183, 6.149], [7.054, 5.175, 8.448], [2.318, 10.47, 9.928], [7.449, 9.807, 7.612], [0.895, 1.954, 6.899], [2.161, 7.582, 7.315], [5.089, 3.282, 6.844], [1.094, 0.816, 4.703], [3.508, 1.947, 8.733], [1.079, 1.902, 9.783], [7.973, 1.539, 0.85], [3.512, 2.563, 3.338], [10.187, 5.575, 5.293], [0.862, 6.434, 0.303], [6.352, 9.081, 4.293], [6.168, 2.511, 9.81], [3.264, 6.028, 1.304], [4.485, 8.99, 8.044], [8.64, 3.828, 3.095], [4.511, 6.428, 7.929], [2.39, 8.461, 2.698], [0.582, 3.898, 3.622], [10.165, 1.762, 2.496], [4.992, 0.55, 2.536], [8.327, 3.935, 10.454], [1.578, 8.941, 5.168], [7.946, 0.436, 3.497], [10.271, 9.732, 2.961], [9.582, 5.975, 9.277], [6.516, 2.574, 4.125], [4.777, 6.994, 3.94], [10.361, 10.565, 0.511]], "Si": [[2.415, 6.198, 10.582], [0.939, 4.956, 4.81], [9.939, 2.969, 3.502], [3.581, 1.401, 2.243], [7.654, 7.986, 0.855], [2.616, 1.396, 9.994], [10.201, 7.081, 10.342], [1.035, 8.568, 6.658], [8.532, 0.316, 7.424], [3.514, 7.689, 8.245], [10.652, 1.314, 5.769], [7.0, 3.775, 3.12], [8.496, 4.745, 9.061], [7.214, 2.839, 0.308], [9.311, 6.951, 5.443]], "Ta": [[6.153, 0.33, 4.016], [6.834, 7.209, 3.934], [9.041, 0.268, 1.832], [0.405, 10.334, 9.457], [1.288, 9.914, 3.544], [3.193, 6.856, 3.011]]}}, "structure_relaxed_by_dft": {"cubic_cell_side_angstrom": 10.684, "positions_angstrom": {"La": [[0.781, 3.673, 8.319], [4.758, 4.199, 8.935], [5.489, 0.662, 7.979], [6.619, 7.634, 7.989], [7.37, 3.704, 6.23], [3.262, 2.435, 5.555]], "O": [[2.522, 4.848, 9.629], [7.752, 6.639, 6.002], [0.935, 9.822, 7.622], [6.654, 5.146, 3.924], [6.937, 7.804, 10.179], [9.198, 3.937, 7.915], [1.882, 6.055, 4.111], [2.974, 7.484, 9.763], [8.767, 7.46, 3.981], [6.869, 7.255, 2.073], [9.748, 2.476, 5.101], [2.394, 0.34, 2.464], [3.435, 1.855, 0.668], [10.209, 7.87, 6.407], [9.171, 7.346, 0.875], [9.534, 0.544, 8.723], [6.489, 3.579, 1.594], [1.744, 4.304, 6.036], [7.573, 1.606, 7.185], [10.584, 8.484, 9.578], [7.837, 9.558, 1.331], [5.137, 0.625, 5.549], [9.574, 0.17, 6.17], [7.003, 5.162, 8.436], [2.331, 10.471, 9.933], [7.471, 9.837, 7.667], [0.946, 1.904, 6.927], [2.154, 7.552, 7.281], [5.131, 3.216, 6.893], [1.126, 0.812, 4.71], [3.504, 1.958, 8.739], [1.073, 1.862, 9.795], [8.056, 1.576, 0.848], [3.516, 2.565, 3.338], [10.162, 5.568, 5.309], [0.81, 6.381, 0.212], [6.344, 9.048, 4.266], [6.203, 2.491, 9.829], [3.197, 6.028, 1.264], [4.472, 8.992, 8.026], [8.62, 3.77, 3.158], [4.514, 6.424, 7.934], [2.399, 8.454, 2.687], [0.572, 3.925, 3.609], [10.203, 1.747, 2.529], [5.013, 0.572, 2.509], [8.323, 3.994, 10.457], [1.545, 8.923, 5.162], [7.951, 0.461, 3.511], [10.299, 9.739, 2.996], [9.44, 6.106, 9.258], [6.466, 2.541, 4.122], [4.741, 6.96, 3.836], [10.355, 10.522, 0.517]], "Si": [[2.372, 6.188, 10.518], [0.913, 4.951, 4.824], [9.958, 2.952, 3.53], [3.584, 1.411, 2.234], [7.694, 8.028, 0.867], [2.626, 1.391, 9.999], [10.171, 7.124, 10.327], [1.02, 8.548, 6.654], [8.56, 0.333, 7.444], [3.512, 7.684, 8.214], [0.002, 1.29, 5.792], [6.984, 3.736, 3.134], [8.453, 4.805, 9.063], [7.253, 2.858, 0.306], [9.281, 6.942, 5.441]], "Ta": [[6.158, 0.326, 3.983], [6.819, 7.195, 3.9], [9.066, 0.288, 1.834], [0.421, 10.365, 9.457], [1.311, 9.924, 3.55], [3.13, 6.826, 2.976]]}}, "run_times": ["a learned potential's quench at 7 K/ps in LAMMPS, 4 melts to a run, 4 runs (400 to 403 atoms): 2,841 to 3,022 s each on 4 vCPUs (Intel Xeon).", "a learned potential's quench of 6 small cells in LAMMPS (81 atoms): 307 s on 4 vCPUs (AMD EPYC).", "r²SCAN relaxation, 6 runs (78 to 83 atoms): 47 to 136 s each on 16 vCPUs (AMD EPYC, Intel Xeon).", "r²SCAN single point, 6 runs (78 to 83 atoms): 6 to 12 s each on 16 vCPUs (AMD EPYC).", "HSE06 single point, 6 runs (78 to 83 atoms): 15 to 28 s each on 16 vCPUs (AMD EPYC, Intel Xeon)."]}